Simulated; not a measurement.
{"property": "segregation of a dopant, solute or vacancy to a planar fault", "host": "GaAs", "host_structure": "zinc-blende", "fault": "coherent twin boundary on (1 1 1)", "guest": "Si on a site of Ga, at a charge of +1", "series": ["Guests on sites of Ga at the coherent twin boundary on (1 1 1) in zinc-blende GaAs"], "definition": "A segregation energy is that of the cell with the guest at a site, less that with it at the reference, 7.8 Å from the fault's middle. A negative one means that the fault binds the guest. The twin is a rotated one, which keeps the crystal's polarity. The cell has a uniform background of opposite charge, and no free carriers. The record is for this charge alone, which needn't be the stable one. The fault is polar: in r²SCAN an electron's potential energy steps by +0.001 eV across it, as the height rises towards the cation face. So a positive guest lies 0.001 eV higher anywhere below the fault, until free carriers screen the step. Its energies are shifted to count from the crystal on the other side, with the repeated cell's own field taken out. Every method takes r²SCAN's step, so they agree more than they otherwise would. ", "method": "r²SCAN in VASP 6.6.1, with plane waves and PAW, in a fixed periodic cell of 240 sites, in which the faults lie 16 Å apart and the guest 13.9 Å from its images. The learned potential PET-MAD, which knows no charge, relaxed 20 starts, with the guest or its neighbours pushed off each site. r²SCAN relaxed every atom, from each ideal site, shaken and without symmetry. It took the PAW files As, Ga and Si, and our own optimiser moved the atoms. Any Bader charges are critic2's, on VASP's grid, and any moments are within the PAW spheres. The plane waves had a cutoff of 350 eV, with Gaussian smearing of 0.01 eV, and energies are taken to zero width. The k-mesh was 2×2×1, shifted off Γ. Each final structure was run with and without spin, unless it had closed shells and a gap of over 0.4 eV, and the lower state kept. HSE06 and PBEsol repeated the main sites as single points on r²SCAN's structures, at 350 and 350 eV. The structures were scaled by 1.002 for PBEsol, which brings the pure host to that functional's own volume. HSE06 began from r²SCAN's spin, at the one k-point (¼, ¼, ¼) and with a coarser grid for the orbitals, and its energies add r²SCAN's change from those to its own mesh and grid. There is no spin–orbit coupling, and no vibration or temperature. Neighbours are listed out to 3.00 Å, or to 1.22 times the nearest one's distance if that is more. The clean fault's and the perfect crystal's values are from smaller cells, with their own meshes and cutoffs. VASP's warning BRMIX is harmless where it comes from starting a charged cell with neutral atoms' densities.", "known_errors": "No segregation energy has been checked against a measurement. Wider or longer cells moved ten guests' energies by 0.003 eV (3%) on average, and at most by 0.019. A search with about three times the starts, and harder shakes, changed one of 32 cases drawn at random by over 0.01 eV: an interstitial H, by 0.08. None of those guests had a lone pair. Any checks and tests that are quoted were made in another program, our DFT code, on like cells. On 33 cases in semiconductors, the two programs' segregation energies differed on average by 0.005 eV (2%) in r²SCAN and 0.004 (2%) in HSE06, and at most by 0.04 of 1.5 eV.", "segregation_energy_on_the_site_nearest_the_fault's_middle_eV": {"r2SCAN": 0.004, "HSE06": 0.006, "PBEsol": 0.001}, "agreement": "Every method is within 0.01 of zero.", "lowest_site_near_the_fault": {"height_ang": 2.05, "segregation_energy_eV": {"r2SCAN": -0.017, "HSE06": -0.016, "PBEsol": -0.019}}, "sites": [{"height_ang": -1.23, "segregation_energy_eV": {"r2SCAN": 0.004, "HSE06": 0.006, "PBEsol": 0.001}, "r2SCAN": {"without_the_guest": {"stacking": "hexagonal", "neighbours_ang": "3 As at 2.458, 1 As at 2.469"}, "neighbours_ang": "3 As at 2.396, 1 As at 2.410", "move_off_the_site_ang": 0.0, "bader_charge_e": 1.1, "gap_on_a_mesh_that_misses_the_band_edges_eV": 1.55}}, {"height_ang": 2.05, "segregation_energy_eV": {"r2SCAN": -0.017, "HSE06": -0.016, "PBEsol": -0.019}, "r2SCAN": {"without_the_guest": {"stacking": "cubic", "neighbours_ang": "4 As at 2.455"}, "neighbours_ang": "4 As at 2.394", "move_off_the_site_ang": 0.01, "bader_charge_e": 1.1, "gap_on_a_mesh_that_misses_the_band_edges_eV": 1.54}}, {"height_ang": -4.51, "segregation_energy_eV": {"r2SCAN": 0.0}, "r2SCAN": {"without_the_guest": {"stacking": "cubic", "neighbours_ang": "4 As at 2.456"}, "neighbours_ang": "1 As at 2.392, 3 As at 2.397", "move_off_the_site_ang": 0.01, "bader_charge_e": 1.1, "gap_on_a_mesh_that_misses_the_band_edges_eV": 1.6}}, {"height_ang": 5.33, "segregation_energy_eV": {"r2SCAN": -0.002}, "r2SCAN": {"without_the_guest": {"stacking": "cubic", "neighbours_ang": "4 As at 2.456"}, "neighbours_ang": "4 As at 2.396", "move_off_the_site_ang": 0.0, "bader_charge_e": 1.1, "gap_on_a_mesh_that_misses_the_band_edges_eV": 1.6}}, {"height_ang": -7.79, "role": "the reference", "stands_at_eV": 0.001, "r2SCAN": {"without_the_guest": {"stacking": "cubic", "neighbours_ang": "4 As at 2.456"}, "neighbours_ang": "4 As at 2.395", "move_off_the_site_ang": 0.01, "bader_charge_e": 1.1, "gap_on_a_mesh_that_misses_the_band_edges_eV": 1.6}}], "clean_fault_r2SCAN": {"energy_mJ_per_m2": 24.1, "expansion_along_the_normal_ang": 0.014, "volume_for_each_site_ang3": 22.83}, "perfect_crystal_r2SCAN": {"space_group": "F-43m (216)", "unstrained_cell_to_which_the_indices_refer": {"a_ang": 5.672, "b_ang": 5.672, "c_ang": 5.672, "alpha": 90.0, "beta": 90.0, "gamma": 90.0}, "bulk_modulus_at_fixed_shape_and_sites_GPa": 74, "unstrained_gap_on_its_own_denser_mesh_eV": 0.98}, "structures_r2SCAN": {"about": "The atoms are those nearest the guest, in Å from it, with z along the fault's normal.", "cell_ang": [[12.032, -6.947, 0.0], [0.0, 13.893, 0.0], [0.0, 0.0, 32.775]], "at_a_height_of_-1.23_ang": ["Si 0.000 0.000 0.000", "As 1.957 1.127 -0.803", "As -1.956 1.128 -0.802", "As 0.001 -2.259 -0.802", "As -0.001 0.000 2.410", "Ga 1.980 3.487 0.026", "Ga -4.010 -0.031 0.025", "Ga -1.979 3.488 0.026", "Ga -2.030 -3.459 0.026", "Ga 4.012 -0.031 0.026", "Ga 2.032 -3.460 0.025", "Ga -1.979 1.142 -3.297", "Ga 1.986 1.142 -3.298", "Ga 0.004 -2.292 -3.297", "Ga 2.025 1.170 3.278", "Ga -0.002 -2.340 3.278", "Ga -2.028 1.169 3.277"], "at_the_reference": ["Si 0.000 0.000 0.000", "As -0.001 -0.003 2.393", "As 1.956 1.128 -0.801", "As -1.956 1.129 -0.800", "As 0.000 -2.259 -0.801", "Ga 1.982 3.487 0.020", "Ga -4.010 -0.029 0.020", "Ga -0.001 2.338 3.259", "Ga -1.980 3.487 0.020", "Ga 4.012 -0.029 0.020", "Ga -2.029 -3.460 0.020", "Ga 2.031 -3.461 0.020", "Ga -1.981 1.144 -3.297", "Ga -2.028 -1.172 3.260", "Ga 2.027 -1.172 3.260", "Ga 0.002 -2.290 -3.298", "Ga 1.984 1.144 -3.298"]}, "run_times": ["r²SCAN relaxation of the perfect crystal, in VASP (2 atoms): 119 s on 16 vCPUs (AMD EPYC).", "r²SCAN relaxation of a fault, with single points of it and of the perfect crystal, in VASP, 2 runs (20 to 44 atoms): 1,407 to 1,869 s each on 32 vCPUs (AMD EPYC).", "a search of a guest's sites and forms on the learned potential PET-MAD (240 atoms): 125 s on 16 vCPUs (AMD EPYC).", "r²SCAN runs of the wide cell without a guest, in VASP, 2 runs (240 atoms): 861 to 3,618 s each on 32 vCPUs (AMD EPYC).", "r²SCAN relaxation and single point of a guest at one site, in VASP, 5 runs (240 atoms): 1,933 to 2,646 s each on 32 vCPUs (AMD EPYC, Intel Xeon).", "HSE06 single points on r²SCAN's structures, in VASP, 3 runs (240 atoms): 4,788 to 5,849 s each on 32 vCPUs (AMD EPYC).", "PBEsol search for the perfect crystal's volume, in VASP (2 atoms): 22 s on 16 vCPUs (Intel Xeon).", "PBEsol single points on r²SCAN's structures, in VASP, 3 runs (240 atoms): 335 to 492 s each on 32 vCPUs (AMD EPYC, Intel Xeon)."]}